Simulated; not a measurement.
{"formula": "Ba3MgUS6", "space_group": "R-3c", "property": "Bader charges", "method": {"name": "r²SCAN+rVV10, with Bader's analysis of the density", "program": "our DFT code", "known_error": "In our tests on over 100 crystals, our DFT code's and VASP's mean charges of an element differed by 0.01 e in the median, and by about 0.3 e at most, in perchlorates, where our DFT code's match a calculation with all the electrons."}, "notes": ["A Bader charge is not an oxidation state: in a salt it's usually smaller, and in an alloy it also counts how the atoms share the space.", "Our own script averages the atoms' charges, and gives any maximum of the density on a bond between two like atoms of a non-metal or metalloid to those atoms.", "The values leave out spin–orbit coupling.", "The remaining notes are on the crystal's structure and ground state.", "A partly filled 5f shell has several states in r²SCAN, and a calculation can end in one that is up to 0.1 eV per atom above the lowest, with another gap and another ranking of the magnetic orders.", "The ground state's moments on uranium are the spins alone, without the orbital moments that spin–orbit coupling brings. The real moments on uranium, and their order, may be quite different, or they may vanish.", "r²SCAN puts the filled 5f levels of uranium too high and the empty ones too low, so the real gap may be much wider than r²SCAN's.", "With spin–orbit coupling a gap in r²SCAN+rVV10 is usually too narrow, so it needn't be nearer the real one than the gap without.", "r²SCAN+rVV10 can choose the wrong magnetic order, or give one to a crystal that really has none."], "caution": "The crystal's structure or ground state is in some doubt; see the notes after the results.", "values": {"mean_charges_e": {"Ba": 1.48, "Mg": 1.69, "U": 2.07, "S": -1.37}, "mean_basin_volumes_Å3": {"Ba": 26.2, "Mg": 5.5, "U": 21.2, "S": 30.4}}, "structure": {"cell": {"a": 12.057, "c": 13.699}, "sites": [["Ba", "18e", 0.3793, 0, 0.25], ["Mg", "6b", 0, 0, 0], ["U", "6a", 0, 0, 0.25], ["S", "36f", 0.0254, 0.1805, 0.3824]], "relaxed_in": "r²SCAN+rVV10", "starting_structure": "a guess, made by putting other elements into another crystal's structure, and relaxing or resizing it with learned potentials"}, "ground_state": {"method": "r²SCAN+rVV10", "program": "our DFT code", "energy_above_hull_meV_per_atom": 0, "magnetic_order": "ferromagnetic", "kind_of_order_is_decided_in_this_method": false}, "notes_on_the_results": {"notes": ["The remaining notes are on the crystal's structure and ground state.", "The magnetic order is undecided, since the lowest states are too close to rank with confidence.", "The gap depends on the order: in r²SCAN+rVV10 and on the same k-points, another state, with opposed spins and no net moment, has a gap that is 0.09 eV wider."]}, "run_times": {"this_property": ["Our DFT code, r²SCAN+rVV10 single point with Bader charges (22 atoms, 128 k-points, spin-polarised): 66 s on 16 vCPUs (Intel Xeon)."]}}